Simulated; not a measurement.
{"reaction": "TiCpCl3 + HCOOH → Ti(HCOO)Cl3 + CpH", "what": "Protolysis in the gas: the HCOO of HCOOH takes the place of Cp on Ti, and that leaves with its H.", "abbreviations": {"CpH": "cyclopentadiene, C5H6", "Cp": "cyclopentadienyl, C5H5", "HCOO": "formate"}, "about": "One reaction of two uncharged molecules in the gas. The first is a precursor for atomic layer or chemical vapour deposition, a fragment of one or the product of its earlier exchanges, and the other a co-reactant, etchant, by-product or radical that it may meet. Such reactions run where doses overlap, and are only analogues of those on a surface. The reaction was listed by rule, so the same pair may react faster in another way, and its molecules may never have been made. Each is taken as a monomer, though some, such as BH3 and many of Al's, dimerise. Formulas show which atoms are joined, and no multiple bonds.", "method": {"program": "PySCF 2.15.1, in Gaussian basis sets with density fitting. Elements beyond Kr have scalar-relativistic core potentials, and lighter ones no relativity.", "search": "The learned potential OrbMol-v2 searched each molecule's shapes, conformers and spins. It sought the path from random guesses with the bonds half made, and by drawing the free molecules together, and followed each saddle down on both sides. Isomers of one complex are taken to interconvert freely.", "structures": "The lowest few forms of each molecule and the lowest path's saddles were relaxed in ωB97X-D3(BJ), in def2-TZVP with def2-SVP on C and H. So were that path's intermediates, and the reactants' complex and the deepest one where the potential binds them by over 34 kJ/mol, in one whole spin. That functional also gave the harmonic vibrations (by finite differences), the dipoles, the Mayer bond orders and the Hirshfeld charges, whose free atoms are spherical, spin-restricted Hartree–Fock ones.", "energies": "Single points on those structures in def2-TZVPD, with no counterpoise correction. ωB97M-V is the main method, and each molecule has the spin that is lowest in it. Open shells are unrestricted, and so is a singlet saddle, pair's complex or molecule with a partly filled d shell, where ωB97X-D3(BJ) finds that lower. Those states were tested for stability only in that functional, from which the others start. The d⁰ molecules of Cr, Ru and Os were tested too, unless a doubt says otherwise, but are taken as open shells only where all four functionals prefer that by 8 kJ/mol or more, since exact exchange favours it. Other singlet molecules are restricted and untested. r²SCAN has no exact exchange, and usually puts barriers too low. Spin–orbit coupling is left out, but for the levels of free O, OH and halogen atoms, which are from separate first-order PBE0 runs in our DFT code.", "CCSD(T)": "On restricted Hartree–Fock orbitals with a frozen core, in def2-TZVPP, plus MP2's change on going to def2-QZVPP. It isn't extrapolated to a complete basis. Transition metals' outer s and p shells, and the d shells of Ga to Br and In to I, are correlated in these valence bases with no counterpoise correction, which overbinds their saddles and complexes (by up to 26 kJ/mol, or 39%, in a few tests in MP2).", "thermal_terms": "Ideal gases at 1 bar, of rigid rotors with unscaled harmonic vibrations, each in one conformer. The entropy of modes under about 100 cm⁻¹ is damped by Grimme's formula. All the methods share these terms.", "rates": "Transition-state theory from the free reactants over each saddle, with Eckart's tunnelling. That is in series with their meeting, as hard spheres 5 Å across, and with the products' parting, by detailed balance with such a meeting (or for a single product, with its falling apart at kT/h). They're forward rates, in the limit of high pressure, with any complex in a steady state. An error of 10 kJ/mol changes one eightfold at 300 °C. The shared entropies' error can be tenfold too, and isn't in the spread."}, "known_errors": ["Against measurements on small molecules, ωB97M-V missed three of our five marks. Its reaction enthalpies are off by 7 kJ/mol on average (8%) in 27 cases with no transition metal, which passed, and by 20 (24%) in 14 with one, which missed. Its 16 rates of abstraction are off threefold on average, which passed. Its 12 other rates are off twentyfold, and their changes between like cases by 106%, which missed. The worst are its only two of transition metals: Ti(NMe2)4 with NH3 is ten million times too slow, for no known reason, and Fe(CO)4 with H2, which changes spin, 20,000 times too fast. Its 20 activation energies are off by 7 kJ/mol (42%), which missed. In that order CCSD(T), which lacks that Ti case, is off by 6%, 16%, elevenfold, eightfold and 21%. Four more cases have no calculated rate. Nearly all the rates are of silanes and germanes, and none is of Mo, W, Ru, Rh or Ir, nor of an exchange between centres, a silylation, an addition to an oxo or a transfer of O.", "In 47 random cases with a rate, most of them small, a separate search from other random starts gave one over ten times higher in 1 (2%), by 300,000 times, and over ten times lower in 2.", "DFT refines only the potential's lowest saddle for a stage, unless that fails. "], "molecules": {"TiCpCl3": {"spin": "singlet", "reacting_bonds": ["Ti–C 2.32 Å, order 0.43; summed over that group's 5 donor atoms, 2.13"], "dipole_D": 4.82, "symmetry_number": 1}, "HCOOH": {"spin": "singlet", "reacting_bonds": ["H–O 0.97 Å, order 0.95"], "dipole_D": 1.52, "symmetry_number": 1}, "Ti(HCOO)Cl3": {"spin": "singlet", "reacting_bonds": ["Ti–O 2.00 Å, order 0.67; summed over that group's 2 donor atoms, 1.17"], "dipole_D": 2.71, "symmetry_number": 1}, "CpH": {"spin": "singlet", "reacting_bonds": ["H–C 1.11 Å, order 0.92"], "dipole_D": 0.49, "symmetry_number": 2}}, "reaction_enthalpy_at_298_K_kJ_mol": {"ωB97M-V": 52.1, "PW6B95-D3(BJ)": 60.6, "PBE0-D3(BJ)": 56.8, "r²SCAN-D4": 37.0, "CCSD(T)": 54.9, "range": "23.6 kJ/mol, 45% of their mean size", "signs": "agree"}, "of_which_zero_point_kJ_mol": -6.3, "reaction_entropy_at_298_K_J_mol_K": 2.2, "ωB97M-V_reaction_free_energy_at_1_bar_kJ_mol": {"100 °C": 51.4, "200 °C": 51.4, "300 °C": 51.5, "400 °C": 51.5}, "paths": [{"whole_spin": "singlet", "tries": 128, "path": "The lowest found. A lower one may exist.", "stages": [{"saddle_between": "the reactants' complex and the products' complex, by descents on the potential, whose saddle is like this one", "imaginary_mode_cm-1": "1453i", "enthalpy_over_the_free_reactants_at_298_K_kJ_mol": {"ωB97M-V": 136.6, "PW6B95-D3(BJ)": 133.7, "PBE0-D3(BJ)": 116.8, "r²SCAN-D4": 91.7, "range": "44.9 kJ/mol, 38% of their mean size", "signs": "agree"}, "of_which_zero_point_kJ_mol": -14.4, "entropy_at_298_K_J_mol_K": -182.1, "parting": ["Ti–C 2.37 Å, order 0.49; summed over that group's 5 donor atoms, 0.92", "H–O 1.26 Å, order 0.43"], "forming": ["Ti–O 1.97 Å, order 0.58", "H–C 1.39 Å, order 0.47"], "charge_on_the_first_reactants_atoms_e": -0.04, "structure_Å": "Ti 0.00 0.00 0.00; C -3.02 1.53 1.79; H -4.11 1.62 1.78; C -2.11 2.49 1.19; H -2.32 3.55 1.06; C -0.78 2.00 1.45; H 0.14 2.55 1.28; C -0.90 0.74 2.07; H -0.08 0.18 2.54; C -2.30 0.46 2.26; H -2.70 -0.46 2.69; Cl 0.14 -2.16 0.15; Cl 1.98 0.48 0.91; Cl 0.54 0.88 -1.95; O -1.86 -0.07 -0.63; C -2.59 0.62 -1.42; H -2.99 0.11 -2.31; O -2.88 1.81 -1.24; H -2.42 2.15 -0.11"}], "lowest_complexes_found": [{"what": "the reactants' complex", "enthalpy_over_the_free_reactants_at_298_K_kJ_mol": {"ωB97M-V": -30.7, "PW6B95-D3(BJ)": -30.0, "PBE0-D3(BJ)": -29.5, "r²SCAN-D4": -28.4, "range": "2.3 kJ/mol, 8% of their mean size", "signs": "agree"}, "entropy_at_298_K_J_mol_K": -162.2, "parting": ["Ti–C 2.31 Å, order 0.45; summed over that group's 5 donor atoms, 2.21", "H–O 0.98 Å, order 0.91"], "forming": ["Ti–O 3.84 Å, order 0.02", "H–C 3.91 Å, order 0.00"], "charge_on_the_first_reactants_atoms_e": 0.02}]}], "rates": {"°C": [100, 200, 300, 400], "log10_rate_constant_cm3_per_molecule_and_s": {"ωB97M-V": [-34.4, -30.5, -27.9, -26.0], "PW6B95-D3(BJ)": [-34.0, -30.2, -27.6, -25.8], "PBE0-D3(BJ)": [-31.6, -28.3, -26.1, -24.5], "r²SCAN-D4": [-28.1, -25.6, -23.8, -22.5], "range": [6.3, 4.9, 4.1, 3.5]}, "ωB97M-V_log10_chance_per_collision": [-24.9, -21.1, -18.5, -16.7], "ωB97M-V_limited_at_300_°C_by": "a saddle", "ωB97M-V_tunnelling_factor_at_the_highest_saddle": [5.5, 2.6, 1.9, 1.6]}, "run_times": ["search over shapes, conformers and spins, with the learned potential OrbMol-v2, 4 runs (5 to 14 atoms): 20 to 53 s each on 4 vCPUs (AMD EPYC).", "ωB97X-D3(BJ) relaxations and vibrations, and single points in four functionals, in PySCF, 2 runs (8 to 14 atoms): 829 to 940 s each on 8 vCPUs (AMD EPYC).", "ωB97X-D3(BJ) relaxations and vibrations, and single points in four functionals, in PySCF, 2 runs (5 to 11 atoms): 63 to 154 s each on 4 vCPUs (AMD EPYC).", "search for a reaction's path, with the learned potential OrbMol-v2, 2 runs (19 atoms): 521 to 804 s each on 16 vCPUs (AMD EPYC).", "ωB97X-D3(BJ) saddle search and vibrations, and single points in four functionals, in PySCF (19 atoms): 1,625 s on 16 vCPUs (AMD EPYC).", "ωB97X-D3(BJ) relaxation of a complex, its vibrations, and single points in four functionals, in PySCF (19 atoms): 1,527 s on 16 vCPUs (AMD EPYC).", "CCSD(T) in a triple-zeta basis, and MP2 in that and a quadruple-zeta one, in PySCF (14 atoms): 2,905 s on 32 vCPUs (AMD EPYC).", "CCSD(T) in a triple-zeta basis, and MP2 in that and a quadruple-zeta one, in PySCF (5 atoms): 26 s on 4 vCPUs (AMD EPYC).", "CCSD(T) in a triple-zeta basis, and MP2 in that and a quadruple-zeta one, in PySCF (8 atoms): 1,530 s on 16 vCPUs (AMD EPYC).", "CCSD(T) in a triple-zeta basis, and MP2 in that and a quadruple-zeta one, in PySCF (11 atoms): 295 s on 8 vCPUs (AMD EPYC)."]}